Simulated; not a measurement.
{"subject": "Diffusion of Si along the Σ5 (210)[001] symmetric tilt boundary of W (bcc)", "series": ["Solutes and the host's own atoms diffusing along the Σ5 (210)[001] symmetric tilt boundary of W (bcc), in which the moving element changes", "Diffusion of Si along grain boundaries of W (bcc), in which the boundary changes", "Diffusion of Si along the Σ5 (210)[001] symmetric tilt boundary of metals, in which the host changes"], "method": "Plane-wave PAW r²SCAN, at a cutoff of 330 eV, with no spin–orbit coupling, zero-point energy, tunnelling or entropy. The periodic cell has 146 sites and one defect, 7.1 Å from its images. Its size is fixed, as are the atoms at its second boundary, 13.2 Å away. The perfect crystal's cell has 128 sites, and meshes that are about as dense. A learned potential proposed the defect's forms and the hops between them, some of several atoms at once, within about 4.5 Å of the boundary. An optimiser of ours then relaxed on r²SCAN's forces the forms that might be lowest, and the forms and saddles of the lowest routes, aiming at 0.03 eV/Å, on 4 k-points and with a Gaussian smearing of 0.25 eV. Those runs had no spin. It passed by those of the host's hops that the potential, corrected by the case's DFT results, put about 0.3 eV or more under their route's top. For some lesser hop it found only a path that stays under the route's top, and no saddle. Hops in which atoms pass from site to site in a ring round the cell were left out. Each relaxed hop was traced from end to end, in steps that move no atom by more than about 1 Å, so a short one may have no points but its ends and its top. No frequencies were calculated. Each energy is a single point on 24 k-points, with a search for lower electronic states, extrapolated from a smearing of 0.15 eV. There the program solves a few k-points and interpolates to the rest, and the search's trials take a coarser mesh. The other methods are such single points on r²SCAN's deciding structures, on 24 k-points, scaled to their own volume of W: PBEsol (330 eV, lengths × 0.9952) and RPBE (330 eV, lengths × 1.0091). Lengths, charges and moments are r²SCAN's. A route is a chain of hops that carries Si on without end, at least partly along the named direction, and its migration barrier is its highest point over that defect's lowest form. A guest and its vacancy or extra atom travel together, within about half the cell's width, so routes on which they part are left out. Each activation energy counts from the lowest state in its own cell, so where the boundary binds the mover it can have a higher one than the crystal and still carry more. An activation energy adds the cost of forming that defect from the lowest state of Si in the same cell, with the host's atoms taken from or given to the perfect crystal.", "known_errors": "In random cases without a gap, a second search, twice as hard and on another potential, changed the easiest direction's value by 0.03 eV on average (2% of the mean value), and by over 0.1 eV in 4 of 32, and the other direction's by 0.02 eV on average (1% of the mean value), and by over 0.1 eV in 3 of 32. In tests, mostly of metals' grain boundaries, a new search in a cell of about twice the area changed the easiest direction's value by 0.15 eV on average (8% of the mean value), and by over 0.1 eV in 7 of 12, and the other direction's by 0.13 eV on average (6% of the mean value), and by over 0.1 eV in 3 of 11. One ordered boundary or interface at 0 K isn't a real one, which is more disordered and has many routes.", "lab_check": "This sort missed its lab check, of activation energies in metals. Differences between guests in one metal were off by 0.41 eV, or 148% of their measured size. Differences between metals' self-diffusion were off by 0.50 eV, or 54% of their measured size. Most guests' measurements are of the triple product, which includes segregation, and were compared with the route's top over the guest in the perfect crystal. The median of three of our higher-energy boundaries stood for a polycrystal. Each was taken in its easiest direction, though a real polycrystal needs the harder ones too.", "clean_boundary": {"method": "r²SCAN", "crystal": "bcc", "sigma": 5, "disorientation_deg": 36.87, "energy_J_m2": 2.856, "excess_volume_A": 0.3, "work_of_separation_J_m2": 5.21, "roomiest_hole_radius_A": 2.09, "roomiest_hole_radius_in_the_bulk_A": 1.77, "repeat_in_coincidence_cells": 4, "found_by": "A search of 7,752 trials on interatomic potentials, ranked by the learned PET-MAD, varied the grains' slide, the boundary's number of atoms and its repeat, at the crystal's composition. r²SCAN relaxed the lowest candidates, and this is the lowest of those that ended soundly, or the simplest that ties with it. Another form lies within 3% of its energy."}, "doubts": ["Some of these results are doubtful; see the notes after them."], "in_the_perfect_crystal": [{"defect": "Si on a site", "searched": {"PET-MAD": {"starts": 5, "forms": 1}, "r²SCAN": {"forms": 1}}, "forms": [{"form": "A", "Si": {"neighbours_A": {"W": [2.75, 2.75, 2.75, 2.75, 2.75, 2.75, 2.75, 2.75, 3.14, 3.14, 3.14, 3.14, 3.14, 3.14]}, "next_atom_beyond_those_A": 4.48, "Voronoi_volume_A3": 15.9, "from_the_nearest_W_site_A": 0.0, "Bader_charge_e": -0.4}, "over_the_lowest_form_eV": {"r²SCAN": 0.0}}], "lowest_form_over_the_lowest_state_of_Si_here_eV": {"r²SCAN": 0.0, "PBEsol": 0.0, "RPBE": 0.0}}, {"defect": "Si in place of W, with one W vacancy", "searched": {"PET-MAD": {"starts": 25, "forms": 5, "paths": 8}, "r²SCAN": {"forms": 2, "paths": 2}}, "forms": [{"form": "A", "Si": {"neighbours_A": {"W": [2.7, 2.7, 2.7, 2.8, 2.8, 2.8, 2.91, 3.01, 3.01, 3.01, 3.26, 3.26, 3.26]}, "next_atom_beyond_those_A": 4.3, "Voronoi_volume_A3": 17.7, "from_the_nearest_W_site_A": 0.19, "Bader_charge_e": -0.38}, "emptiest_W_site_before_it_was_emptied": {"neighbours_A": {"W": [2.74, 2.74, 2.74, 2.74, 2.74, 2.74, 2.74, 2.74, 3.17, 3.17, 3.17, 3.17, 3.17, 3.17]}, "next_atom_beyond_those_A": 4.48, "Voronoi_volume_A3": 15.9}, "nearest_atom_to_that_site_now_A": 2.56, "Si_to_that_A": 2.56, "over_the_lowest_form_eV": {"r²SCAN": 0.0}}, {"form": "B", "Si": {"neighbours_A": {"W": [2.72, 2.72, 2.72, 2.72, 2.77, 2.77, 2.77, 2.77, 3.13, 3.13, 3.13, 3.13, 3.18]}, "next_atom_beyond_those_A": 4.43, "Voronoi_volume_A3": 16.1, "from_the_nearest_W_site_A": 0.04, "Bader_charge_e": -0.48}, "emptiest_W_site_before_it_was_emptied": {"neighbours_A": {"W": [2.74, 2.74, 2.74, 2.74, 2.74, 2.74, 2.74, 2.74, 3.17, 3.17, 3.17, 3.17, 3.17, 3.17]}, "next_atom_beyond_those_A": 4.48, "Voronoi_volume_A3": 15.9}, "nearest_atom_to_that_site_now_A": 2.71, "Si_to_that_A": 3.13, "over_the_lowest_form_eV": {"r²SCAN": 0.31}}], "lowest_form_over_the_lowest_state_of_Si_here_eV": {"r²SCAN": 3.23, "PBEsol": 3.13, "RPBE": 2.9}, "main_hops": [{"hop": 1, "between_forms": ["A", "A"], "atoms_that_move_A": [["Si", 2.37]], "Si_at_the_top": {"neighbours_A": {"W": [2.62, 2.62, 2.62, 2.62, 2.62, 2.62]}, "next_atom_beyond_those_A": 3.43, "Voronoi_volume_A3": 19.1, "Bader_charge_e": -0.27}, "top_over_its_two_ends_eV": {"r²SCAN": [0.36, 0.36]}, "top_over_the_lowest_form_eV": {"r²SCAN": 0.36}}, {"hop": 2, "between_forms": ["A", "B"], "atoms_that_move_A": [["W", 2.68]], "W_at_the_top": {"neighbours_A": {"W": [2.64, 2.64, 2.7, 2.72, 2.72], "Si": [2.65]}, "next_atom_beyond_those_A": 3.22, "Voronoi_volume_A3": 19.4, "Bader_charge_e": 0.14}, "top_over_its_two_ends_eV": {"r²SCAN": [2.02, 1.71]}, "top_over_the_lowest_form_eV": {"r²SCAN": 2.02}}], "lowest_route_in_any_direction": {"hops_in_a_repeat": 5, "repeat_A": 2.74, "highest_hop": 2, "migration_barrier_eV": {"r²SCAN": 2.02, "PBEsol": 1.84, "RPBE": 1.79}}}, {"defect": "Si as an interstitial, or on a site beside an interstitial W atom", "not_calculated": "The learned potential put this defect's forms, and any routes that it found, over 1 eV above another's."}], "at_the_boundary": [{"defect": "Si on a site", "searched": {"PET-MAD": {"starts": 41, "forms": 26}, "r²SCAN": {"forms": 4}}, "forms": [{"form": "A", "Si": {"height_A": 0.66, "neighbours_A": {"W": [2.49, 2.5, 2.51, 2.53, 2.53, 2.6, 2.6, 2.62, 2.84, 2.95]}, "next_atom_beyond_those_A": 4.05, "Voronoi_volume_A3": 13.2, "from_the_nearest_W_site_A": 1.19, "Bader_charge_e": -0.63}, "host_atoms_well_off_their_sites": 2, "over_the_lowest_form_eV": {"r²SCAN": 0.0}}, {"form": "B", "Si": {"height_A": 0.63, "neighbours_A": {"W": [2.49, 2.51, 2.52, 2.53, 2.55, 2.62, 2.65, 2.88, 2.9, 2.92]}, "next_atom_beyond_those_A": 3.99, "Voronoi_volume_A3": 14.1, "from_the_nearest_W_site_A": 0.57, "Bader_charge_e": -0.57}, "over_the_lowest_form_eV": {"r²SCAN": 0.1}}, {"form": "C", "Si": {"height_A": 0.63, "neighbours_A": {"W": [2.5, 2.51, 2.53, 2.53, 2.53, 2.63, 2.64, 2.88, 2.9, 2.92]}, "next_atom_beyond_those_A": 3.99, "Voronoi_volume_A3": 14.1, "from_the_nearest_W_site_A": 0.81, "Bader_charge_e": -0.58}, "over_the_lowest_form_eV": {"r²SCAN": 0.13}}], "lowest_form_over_the_lowest_state_of_Si_here_eV": {"r²SCAN": 0.0, "PBEsol": 0.0, "RPBE": 0.0}}, {"defect": "Si in place of W, with one W vacancy", "searched": {"PET-MAD": {"starts": 296, "forms": 359, "paths": 415}, "r²SCAN": {"forms": 47, "paths": 29, "further_tops_looked_at": 20}}, "forms": [{"form": "A", "Si": {"height_A": 1.07, "neighbours_A": {"W": [2.6, 2.61, 2.64, 2.64, 2.75, 2.82, 2.84, 2.9, 2.93, 3.04]}, "next_atom_beyond_those_A": 3.39, "Voronoi_volume_A3": 16.2, "from_the_nearest_W_site_A": 0.49, "Bader_charge_e": -0.61}, "emptiest_W_site_before_it_was_emptied": {"height_A": 0.32, "neighbours_A": {"W": [2.52, 2.58, 2.63, 2.66, 2.74, 2.78, 2.79, 2.94, 3.04]}, "next_atom_beyond_those_A": 3.29, "Voronoi_volume_A3": 16.1}, "nearest_atom_to_that_site_now_A": 1.6, "Si_to_that_A": 3.32, "host_atoms_well_off_their_sites": 3, "over_the_lowest_form_eV": {"r²SCAN": 0.0}}, {"form": "B", "Si": {"height_A": 1.07, "neighbours_A": {"W": [2.6, 2.61, 2.63, 2.64, 2.74, 2.82, 2.85, 2.9, 2.93, 3.04]}, "next_atom_beyond_those_A": 3.4, "Voronoi_volume_A3": 16.2, "from_the_nearest_W_site_A": 0.5, "Bader_charge_e": -0.6}, "emptiest_W_site_before_it_was_emptied": {"height_A": 0.32, "neighbours_A": {"W": [2.52, 2.58, 2.63, 2.66, 2.74, 2.78, 2.79, 2.94, 3.04]}, "next_atom_beyond_those_A": 3.29, "Voronoi_volume_A3": 16.1}, "nearest_atom_to_that_site_now_A": 1.55, "Si_to_that_A": 5.66, "host_atoms_well_off_their_sites": 3, "over_the_lowest_form_eV": {"r²SCAN": 0.0}}, {"form": "C", "Si": {"height_A": 0.33, "neighbours_A": {"W": [2.62, 2.62, 2.63, 2.64, 2.73, 2.75, 2.98, 3.0, 3.12]}, "next_atom_beyond_those_A": 3.46, "Voronoi_volume_A3": 17.8, "from_the_nearest_W_site_A": 0.25, "Bader_charge_e": -0.42}, "emptiest_W_site_before_it_was_emptied": {"height_A": 0.32, "neighbours_A": {"W": [2.52, 2.58, 2.63, 2.66, 2.74, 2.78, 2.79, 2.94, 3.04]}, "next_atom_beyond_those_A": 3.29, "Voronoi_volume_A3": 16.1}, "nearest_atom_to_that_site_now_A": 1.44, "Si_to_that_A": 4.91, "host_atoms_well_off_their_sites": 2, "over_the_lowest_form_eV": {"r²SCAN": 0.02}}, {"form": "D", "Si": {"height_A": 1.09, "neighbours_A": {"W": [2.54, 2.58, 2.65, 2.67, 2.68, 2.71, 2.85, 2.87, 3.12, 3.16, 3.2, 3.23]}, "next_atom_beyond_those_A": 4.2, "Voronoi_volume_A3": 15.8, "from_the_nearest_W_site_A": 0.23, "Bader_charge_e": -0.58}, "emptiest_W_site_before_it_was_emptied": {"height_A": 0.32, "neighbours_A": {"W": [2.52, 2.58, 2.63, 2.66, 2.74, 2.78, 2.79, 2.94, 3.04]}, "next_atom_beyond_those_A": 3.29, "Voronoi_volume_A3": 16.1}, "nearest_atom_to_that_site_now_A": 1.59, "Si_to_that_A": 3.15, "host_atoms_well_off_their_sites": 2, "over_the_lowest_form_eV": {"r²SCAN": 0.19}}, {"form": "E", "Si": {"height_A": 0.48, "neighbours_A": {"W": [2.49, 2.5, 2.53, 2.53, 2.63, 2.63, 2.67, 2.8, 2.91]}, "next_atom_beyond_those_A": 3.93, "Voronoi_volume_A3": 15.4, "from_the_nearest_W_site_A": 0.84, "Bader_charge_e": -0.55}, "emptiest_W_site_before_it_was_emptied": {"height_A": 1.05, "neighbours_A": {"W": [2.59, 2.66, 2.68, 2.68, 2.74, 2.75, 2.83, 3.07, 3.09, 3.15, 3.21, 3.28, 3.39]}, "next_atom_beyond_those_A": 4.16, "Voronoi_volume_A3": 16.4}, "nearest_atom_to_that_site_now_A": 2.38, "Si_to_that_A": 2.38, "host_atoms_well_off_their_sites": 1, "over_the_lowest_form_eV": {"r²SCAN": 0.45}}, {"form": "F", "Si": {"height_A": 0.62, "neighbours_A": {"W": [2.49, 2.5, 2.51, 2.52, 2.53, 2.62, 2.81, 2.86, 2.88]}, "next_atom_beyond_those_A": 3.94, "Voronoi_volume_A3": 15.0, "from_the_nearest_W_site_A": 0.84, "Bader_charge_e": -0.57}, "emptiest_W_site_before_it_was_emptied": {"height_A": 1.06, "neighbours_A": {"W": [2.62, 2.67, 2.68, 2.69, 2.73, 2.75, 2.86, 2.94, 3.09, 3.14, 3.15, 3.18, 3.36]}, "next_atom_beyond_those_A": 4.21, "Voronoi_volume_A3": 16.1}, "nearest_atom_to_that_site_now_A": 2.47, "Si_to_that_A": 2.6, "over_the_lowest_form_eV": {"r²SCAN": 1.05}}, {"form": "G", "Si": {"height_A": 1.12, "neighbours_A": {"W": [2.54, 2.57, 2.57, 2.58, 2.63, 2.68, 2.71, 2.78]}, "next_atom_beyond_those_A": 3.18, "Voronoi_volume_A3": 15.1, "from_the_nearest_W_site_A": 0.27, "Bader_charge_e": -0.63}, "emptiest_W_site_before_it_was_emptied": {"height_A": 1.06, "neighbours_A": {"W": [2.62, 2.67, 2.68, 2.69, 2.73, 2.75, 2.86, 2.94, 3.09, 3.14, 3.15, 3.18, 3.36]}, "next_atom_beyond_those_A": 4.21, "Voronoi_volume_A3": 16.1}, "nearest_atom_to_that_site_now_A": 2.45, "Si_to_that_A": 3.23, "host_atoms_well_off_their_sites": 5, "over_the_lowest_form_eV": {"r²SCAN": 1.6}}, {"form": "H", "Si": {"height_A": 1.07, "neighbours_A": {"W": [2.53, 2.53, 2.7, 2.71, 2.76, 2.79, 2.89, 3.04, 3.06]}, "next_atom_beyond_those_A": 3.69, "Voronoi_volume_A3": 19.1, "from_the_nearest_W_site_A": 0.81, "Bader_charge_e": -0.44}, "emptiest_W_site_before_it_was_emptied": {"height_A": 1.52, "neighbours_A": {"W": [2.74, 2.74, 2.75, 2.81, 2.81, 2.84, 2.87]}, "next_atom_beyond_those_A": 3.17, "Voronoi_volume_A3": 18.1}, "nearest_atom_to_that_site_now_A": 1.96, "Si_to_that_A": 1.96, "host_atoms_well_off_their_sites": 1, "over_the_lowest_form_eV": {"r²SCAN": 2.4}}, {"form": "I", "Si": {"height_A": 1.49, "neighbours_A": {"W": [2.72, 2.73, 2.78, 2.8, 2.82, 2.93, 3.01, 3.04, 3.2, 3.26, 3.29, 3.38, 3.45]}, "next_atom_beyond_those_A": 4.1, "Voronoi_volume_A3": 19.2, "from_the_nearest_W_site_A": 0.18, "Bader_charge_e": -0.45}, "emptiest_W_site_before_it_was_emptied": {"height_A": 1.05, "neighbours_A": {"W": [2.59, 2.66, 2.68, 2.68, 2.74, 2.75, 2.83, 3.07, 3.09, 3.15, 3.21, 3.28, 3.39]}, "next_atom_beyond_those_A": 4.16, "Voronoi_volume_A3": 16.4}, "nearest_atom_to_that_site_now_A": 2.09, "Si_to_that_A": 2.68, "host_atoms_well_off_their_sites": 1, "over_the_lowest_form_eV": {"r²SCAN": 2.45}}], "lowest_form_over_the_lowest_state_of_Si_here_eV": {"r²SCAN": 1.53, "PBEsol": 1.44, "RPBE": 1.39}, "main_hops": [{"hop": 1, "between_forms": ["F", "D"], "atoms_that_move_A": [["Si", 2.77], ["W", 1.06]], "Si_at_the_top": {"height_A": 0.82, "neighbours_A": {"W": [2.4, 2.46, 2.54, 2.58, 2.67]}, "next_atom_beyond_those_A": 2.96, "Voronoi_volume_A3": 17.7, "Bader_charge_e": -0.35}, "top_over_its_two_ends_eV": {"r²SCAN": [0.52, 1.38]}, "top_over_the_lowest_form_eV": {"r²SCAN": 1.57}}, {"hop": 2, "between_forms": ["one that isn't listed", "one that isn't listed"], "atoms_that_move_A": [["W", 2.31]], "W_at_the_top": {"height_A": 0.05, "neighbours_A": {"Si": [2.49], "W": [2.61, 2.61, 2.71, 2.74, 3.06, 3.1, 3.24, 3.28, 3.28]}, "next_atom_beyond_those_A": 3.7, "Voronoi_volume_A3": 18.9, "Bader_charge_e": 0.05}, "top_over_the_lowest_form_eV": {"r²SCAN": 1.94}}, {"hop": 3, "between_forms": ["one that isn't listed", "one that isn't listed"], "atoms_that_move_A": [["W", 2.37]], "W_at_the_top": {"height_A": 0.05, "neighbours_A": {"Si": [2.48], "W": [2.61, 2.61, 2.7, 2.74, 3.03, 3.1, 3.26, 3.26, 3.31]}, "next_atom_beyond_those_A": 3.71, "Voronoi_volume_A3": 18.9, "Bader_charge_e": 0.05}, "top_over_the_lowest_form_eV": {"r²SCAN": 1.97}}, {"hop": 4, "between_forms": ["one that isn't listed", "one that isn't listed"], "atoms_that_move_A": [["W", 2.37]], "W_at_the_top": {"height_A": 0.05, "neighbours_A": {"Si": [2.48], "W": [2.61, 2.61, 2.71, 2.74, 3.05, 3.1, 3.24, 3.26, 3.29]}, "next_atom_beyond_those_A": 3.71, "Voronoi_volume_A3": 18.9, "Bader_charge_e": 0.05}, "top_over_the_lowest_form_eV": {"r²SCAN": 1.99}}, {"hop": 5, "between_forms": ["E", "F"], "atoms_that_move_A": [["W", 2.33]], "W_at_the_top": {"height_A": 0.05, "neighbours_A": {"Si": [2.48], "W": [2.61, 2.61, 2.7, 2.74]}, "next_atom_beyond_those_A": 3.05, "Voronoi_volume_A3": 18.9, "Bader_charge_e": 0.05}, "top_over_its_two_ends_eV": {"r²SCAN": [1.54, 0.94]}, "top_over_the_lowest_form_eV": {"r²SCAN": 2.0}}, {"hop": 6, "between_forms": ["H", "I"], "atoms_that_move_A": [["Si", 1.92]], "Si_at_the_top": {"height_A": 1.2, "neighbours_A": {"W": [2.62, 2.63, 2.64, 2.76, 2.91, 2.94, 3.02]}, "next_atom_beyond_those_A": 3.38, "Voronoi_volume_A3": 20.3, "Bader_charge_e": -0.36}, "top_over_its_two_ends_eV": {"r²SCAN": [0.34, 0.3]}, "top_over_the_lowest_form_eV": {"r²SCAN": 2.75}}, {"hop": 7, "between_forms": ["H", "G"], "atoms_that_move_A": [["W", 2.88]], "W_at_the_top": {"height_A": 1.07, "neighbours_A": {"W": [2.56, 2.58, 2.71, 2.77, 2.78, 2.79, 3.09, 3.11], "Si": [2.62]}, "next_atom_beyond_those_A": 3.64, "Voronoi_volume_A3": 18.4, "Bader_charge_e": 0.03}, "top_over_its_two_ends_eV": {"r²SCAN": [0.92, 1.72]}, "top_over_the_lowest_form_eV": {"r²SCAN": 3.32}}], "lowest_route_along_[001]": {"highest_hop": 5, "migration_barrier_eV": {"r²SCAN": 2.0, "PBEsol": 1.97, "RPBE": 1.84}}, "lowest_route_along_[1-20]": {"highest_hop": 7, "migration_barrier_eV": {"r²SCAN": 3.32, "PBEsol": 3.35, "RPBE": 3.11}}}, {"defect": "Si as an interstitial, or on a site beside an interstitial W atom", "searched": {"PET-MAD": {"starts": 339, "forms": 127, "paths": 1386}, "r²SCAN": {"forms": 25, "paths": 12, "further_tops_looked_at": 15}}, "forms": [{"form": "A", "Si": {"height_A": 0.0, "neighbours_A": {"W": [2.3, 2.3, 2.48, 2.48]}, "next_atom_beyond_those_A": 2.74, "Voronoi_volume_A3": 13.8, "from_the_nearest_W_site_A": 1.84, "Bader_charge_e": -0.18}, "over_the_lowest_form_eV": {"r²SCAN": 0.0}}, {"form": "B", "Si": {"height_A": 2.3, "neighbours_A": {"W": [2.3, 2.4, 2.41, 2.69, 2.75, 2.76, 2.76, 2.77, 2.87]}, "next_atom_beyond_those_A": 3.24, "Voronoi_volume_A3": 13.9, "from_the_nearest_W_site_A": 0.86, "Bader_charge_e": -0.41}, "W_atom_farthest_off_a_site": {"height_A": 0.13, "neighbours_A": {"Si": [2.3], "W": [2.58, 2.59, 2.62, 2.62]}, "next_atom_beyond_those_A": 3.04, "Voronoi_volume_A3": 16.3, "from_the_nearest_W_site_A": 1.46}, "Si_to_that_A": 2.3, "host_atoms_well_off_their_sites": 2, "over_the_lowest_form_eV": {"r²SCAN": 0.07}}, {"form": "C", "Si": {"height_A": 0.72, "neighbours_A": {"W": [2.45, 2.47, 2.48, 2.52, 2.56, 2.57, 2.58, 2.59, 2.73]}, "next_atom_beyond_those_A": 3.23, "Voronoi_volume_A3": 13.0, "from_the_nearest_W_site_A": 0.86, "Bader_charge_e": -0.63}, "W_atom_farthest_off_a_site": {"height_A": 0.02, "neighbours_A": {"W": [2.36, 2.59, 2.6, 2.65, 2.89, 2.91], "Si": [2.45]}, "next_atom_beyond_those_A": 3.16, "Voronoi_volume_A3": 16.0, "from_the_nearest_W_site_A": 1.63}, "Si_to_that_A": 2.45, "host_atoms_well_off_their_sites": 1, "over_the_lowest_form_eV": {"r²SCAN": 0.08}}, {"form": "D", "Si": {"height_A": 1.01, "neighbours_A": {"W": [2.45, 2.45, 2.47, 2.48, 2.5, 2.56, 2.58, 2.59, 2.73]}, "next_atom_beyond_those_A": 3.45, "Voronoi_volume_A3": 12.9, "from_the_nearest_W_site_A": 1.29, "Bader_charge_e": -0.59}, "W_atom_farthest_off_a_site": {"height_A": 0.11, "neighbours_A": {"Si": [2.45], "W": [2.51, 2.57, 2.63, 2.64, 2.79, 2.84, 2.88]}, "next_atom_beyond_those_A": 3.14, "Voronoi_volume_A3": 15.7, "from_the_nearest_W_site_A": 1.55}, "Si_to_that_A": 2.45, "host_atoms_well_off_their_sites": 4, "over_the_lowest_form_eV": {"r²SCAN": 0.31}}, {"form": "E", "Si": {"height_A": 0.25, "neighbours_A": {"W": [2.27, 2.37, 2.37, 2.59, 2.66, 2.67, 2.97, 2.97, 2.98]}, "next_atom_beyond_those_A": 3.61, "Voronoi_volume_A3": 14.4, "from_the_nearest_W_site_A": 1.71, "Bader_charge_e": -0.17}, "over_the_lowest_form_eV": {"r²SCAN": 0.99}}, {"form": "F", "Si": {"height_A": 1.36, "neighbours_A": {"W": [2.46, 2.5, 2.55, 2.64, 2.64, 2.7, 2.72, 2.99, 3.0]}, "next_atom_beyond_those_A": 3.36, "Voronoi_volume_A3": 15.7, "from_the_nearest_W_site_A": 0.56, "Bader_charge_e": -0.41}, "W_atom_farthest_off_a_site": {"height_A": 0.01, "neighbours_A": {"W": [2.38, 2.47, 2.65, 2.74, 2.74, 2.76, 2.91, 2.93]}, "next_atom_beyond_those_A": 3.09, "Voronoi_volume_A3": 15.5, "from_the_nearest_W_site_A": 1.73}, "Si_to_that_A": 4.22, "host_atoms_well_off_their_sites": 6, "over_the_lowest_form_eV": {"r²SCAN": 2.4}}], "lowest_form_over_the_lowest_state_of_Si_here_eV": {"r²SCAN": 2.03, "PBEsol": 2.13, "RPBE": 2.01}, "main_hops": [{"hop": 1, "between_forms": ["E", "E"], "atoms_that_move_A": [["Si", 1.67], ["W", 1.09], ["W", 0.98], ["W", 0.98], ["W", 0.91], ["W", 0.91]], "Si_at_the_top": {"height_A": 0.0, "neighbours_A": {"W": [2.28, 2.29, 2.43, 2.44, 2.55, 2.72, 2.74]}, "next_atom_beyond_those_A": 3.12, "Voronoi_volume_A3": 13.6, "Bader_charge_e": -0.24}, "top_over_its_two_ends_eV": {"r²SCAN": [0.54, 0.54]}, "top_over_the_lowest_form_eV": {"r²SCAN": 1.53}}, {"hop": 2, "between_forms": ["one that isn't listed", "one that isn't listed"], "atoms_that_move_A": [["Si", 2.5], ["W", 2.06], ["W", 1.97], ["W", 0.81]], "Si_at_the_top": {"height_A": 0.3, "neighbours_A": {"W": [2.38, 2.45, 2.46, 2.46, 2.47, 2.48, 2.6]}, "next_atom_beyond_those_A": 3.42, "Voronoi_volume_A3": 14.3, "Bader_charge_e": -0.42}, "top_over_the_lowest_form_eV": {"r²SCAN": 2.52}}, {"hop": 3, "between_forms": ["F", "one that isn't listed"], "atoms_that_move_A": [["Si", 1.14], ["W", 1.0], ["W", 1.0], ["W", 0.88], ["W", 0.84]], "Si_at_the_top": {"height_A": 1.25, "neighbours_A": {"W": [2.39, 2.44, 2.6, 2.6, 2.64, 2.78, 2.9, 2.95, 3.01]}, "next_atom_beyond_those_A": 3.23, "Voronoi_volume_A3": 15.3, "Bader_charge_e": -0.29}, "top_over_the_lowest_form_eV": {"r²SCAN": 2.53}}, {"hop": 4, "between_forms": ["D", "F"], "atoms_that_move_A": [["W", 1.83], ["Si", 1.66]], "Si_at_the_top": {"height_A": 1.29, "neighbours_A": {"W": [2.36, 2.42, 2.47, 2.58, 2.59, 2.79, 2.8, 2.88, 2.95]}, "next_atom_beyond_those_A": 3.25, "Voronoi_volume_A3": 14.6, "Bader_charge_e": -0.34}, "top_over_its_two_ends_eV": {"r²SCAN": [2.23, 0.15]}, "top_over_the_lowest_form_eV": {"r²SCAN": 2.55}}], "lowest_route_along_[001]": {"hops_in_a_repeat": 9, "repeat_A": {"[001]": 12.68, "[1-20]": 0.0}, "highest_hop": 1, "migration_barrier_eV": {"r²SCAN": 1.53, "PBEsol": 1.32, "RPBE": 1.28}}, "lowest_route_along_[1-20]": {"hops_in_a_repeat": 12, "repeat_A": {"[001]": 0.0, "[1-20]": 7.09}, "highest_hop": 4, "migration_barrier_eV": {"r²SCAN": 2.55, "PBEsol": 2.29, "RPBE": 2.26}}}], "result": {"in the perfect crystal": {"carried_in_r²SCAN_by": "Si in place of W, with one W vacancy", "activation_energy_eV": {"r²SCAN": 5.25, "PBEsol": 4.98, "RPBE": 4.69}}, "along [001]": {"carried_in_r²SCAN_by": "Si in place of W, with one W vacancy", "activation_energy_eV": {"r²SCAN": 3.53, "PBEsol": 3.41, "RPBE": 3.23}}, "along [1-20]": {"carried_in_r²SCAN_by": "Si as an interstitial, or on a site beside an interstitial W atom", "activation_energy_eV": {"r²SCAN": 4.58, "PBEsol": 4.42, "RPBE": 4.27}}, "segregation_energy_eV_negative_if_bound": {"r²SCAN": -2.29, "PBEsol": -2.06, "RPBE": -2.14}, "easiest_top_over_the_lowest_state_in_the_perfect_crystal_eV": {"r²SCAN": 1.24, "PBEsol": 1.35, "RPBE": 1.1}, "easiest_direction_less_the_perfect_crystal_eV": {"r²SCAN": -1.72, "PBEsol": -1.57, "RPBE": -1.45}, "agreement": "The methods agree on the sign. In r²SCAN, PBEsol and RPBE the activation energy is lower along the boundary. They span 0.27 eV, or 16% of the largest.", "with_the_segregation_energy_counted": {"about": "That difference plus the segregation energy is the change in the activation energy of the flux of Si, while it's dilute and in equilibrium with the perfect crystal. A strongly bound one soon fills its sites, and then gains less.", "easiest_direction_less_the_perfect_crystal_eV": {"r²SCAN": -4.02, "PBEsol": -3.63, "RPBE": -3.59}, "agreement": "The methods agree on the sign. In r²SCAN, PBEsol and RPBE that flux has a lower activation energy along the boundary. They span 0.43 eV, or 11% of the largest."}, "log10_rates": {"about": "The common logarithm of (kT/h) exp(−E/kT), per second, with that activation energy as E. The prefactor is assumed, and entropies and correlation are left out, so it may be off by a few powers of ten.", "at_100_C": {"easiest direction": {"r²SCAN": -34.8, "PBEsol": -33.2, "RPBE": -30.7, "spread": 4.1}, "perfect crystal": {"r²SCAN": -58.0, "PBEsol": -54.4, "RPBE": -50.5, "spread": 7.5}}, "at_400_C": {"easiest direction": {"r²SCAN": -13.3, "PBEsol": -12.4, "RPBE": -11.0, "spread": 2.3}, "perfect crystal": {"r²SCAN": -26.2, "PBEsol": -24.1, "RPBE": -22.0, "spread": 4.2}}}}, "structures": {"of": "Si in place of W, with one W vacancy, at the boundary, relaxed in r²SCAN", "cell_A": [[12.676, 0.0, 0.0], [0.0, 7.0861, 0.0], [0.0, 0.0, 26.4684]], "boundary_at_z_A": 13.23, "symbols": "W W W W W W W W W W W W W W W W W W W W W W W W W W W W W W W W W W W W W W W W W W W W W W W W W W W W W W W W W W W W W W W W W W W W W W W W W W W W W W W W W W W W W W W W W W W W W W W W W W W W W W W W W W W W W W W W W W W W W W W W W W W W W W W W W W W W W W W W W W W W W W W W Si", "lowest_form_A": [[3.17, 1.64, 0.0], [10.77, 1.75, 0.14], [0.67, 1.76, 0.32], [5.54, 4.14, 1.03], [8.75, 4.18, 1.05], [2.37, 4.17, 1.06], [11.91, 4.21, 1.06], [7.13, 6.47, 1.43], [4.02, 6.43, 1.46], [10.3, 6.39, 1.52], [0.83, 6.36, 1.56], [5.5, 6.36, 24.9], [8.72, 6.39, 24.95], [2.32, 6.43, 25.01], [11.88, 6.47, 25.04], [7.11, 4.21, 25.4], [3.97, 4.17, 25.41], [10.26, 4.18, 25.42], [0.79, 4.14, 25.44], [5.67, 1.76, 26.15], [8.24, 1.75, 26.32], [5.58, 1.43, 2.31], [8.8, 1.4, 2.41], [2.4, 1.37, 2.5], [11.92, 1.36, 2.54], [7.18, 3.52, 3.11], [3.99, 3.52, 3.12], [10.35, 3.52, 3.14], [0.82, 3.5, 3.15], [5.6, 5.67, 3.73], [8.76, 5.66, 3.78], [2.43, 5.64, 3.79], [11.93, 5.64, 3.81], [7.18, 0.66, 4.49], [4.03, 0.65, 4.51], [10.34, 0.66, 4.54], [0.84, 0.64, 4.55], [5.61, 2.78, 5.22], [8.77, 2.78, 5.25], [2.43, 2.78, 5.26], [11.94, 2.78, 5.29], [7.19, 4.91, 5.92], [4.03, 4.9, 5.91], [10.36, 4.91, 5.94], [0.85, 4.91, 5.94], [5.62, -0.07, 6.63], [8.77, -0.06, 6.67], [2.45, 7.01, 6.66], [11.94, 7.01, 6.69], [7.2, 2.04, 7.36], [4.04, 2.04, 7.36], [10.36, 2.04, 7.41], [0.86, 2.04, 7.38], [5.63, 4.16, 8.02], [8.8, 4.16, 8.06], [2.46, 4.16, 8.05], [11.94, 4.16, 8.09], [7.22, 6.3, 8.79], [4.05, 6.29, 8.78], [10.38, 6.3, 8.81], [0.88, 6.29, 8.8], [5.64, 1.28, 9.52], [8.78, 1.3, 9.61], [2.46, 1.29, 9.53], [11.96, 1.29, 9.57], [7.23, 3.45, 10.12], [4.07, 3.44, 10.13], [10.34, 3.44, 10.22], [0.89, 3.43, 10.12], [5.7, 5.56, 10.86], [8.85, 5.59, 10.87], [2.54, 5.56, 10.9], [12.03, 5.57, 10.9], [7.06, 0.17, 12.58], [4.05, 0.55, 11.78], [10.31, 0.55, 11.9], [0.85, 0.54, 11.82], [5.63, 2.77, 12.16], [2.43, 2.88, 12.17], [12.01, 2.87, 12.16], [7.06, 2.98, 14.26], [5.24, 5.22, 13.39], [8.52, 5.13, 13.39], [2.12, 5.36, 13.43], [11.7, 5.3, 13.42], [3.89, 2.97, 14.25], [10.2, 2.97, 14.13], [0.74, 2.98, 14.25], [5.47, 0.82, 14.77], [8.66, 0.81, 14.71], [2.31, 0.81, 14.75], [11.81, 0.82, 14.71], [7.03, 5.8, 15.5], [3.85, 5.81, 15.56], [10.18, 5.79, 15.52], [0.67, 5.8, 15.59], [5.46, 3.67, 16.3], [8.65, 3.64, 16.28], [2.29, 3.67, 16.31], [11.79, 3.65, 16.27], [7.06, 1.51, 16.95], [3.88, 1.51, 16.97], [10.23, 1.51, 16.93], [0.72, 1.51, 16.96], [5.48, 6.48, 17.66], [8.65, 6.48, 17.64], [2.3, 6.48, 17.68], [11.81, 6.48, 17.67], [7.07, 4.35, 18.38], [3.88, 4.35, 18.41], [10.23, 4.35, 18.39], [0.72, 4.34, 18.42], [5.48, 2.2, 19.08], [8.66, 2.2, 19.08], [2.3, 2.2, 19.1], [11.82, 2.2, 19.09], [7.07, 7.16, 19.79], [3.89, 7.16, 19.81], [10.24, 0.08, 19.81], [0.72, 0.08, 19.84], [5.49, 5.04, 20.53], [8.66, 5.04, 20.52], [2.31, 5.04, 20.55], [11.83, 5.04, 20.55], [7.08, 2.9, 21.18], [3.91, 2.9, 21.21], [10.25, 2.9, 21.22], [0.74, 2.9, 21.25], [5.5, 0.75, 21.91], [8.68, 0.75, 21.93], [2.32, 0.75, 21.96], [11.84, 0.76, 21.97], [7.09, 5.72, 22.67], [3.92, 5.73, 22.69], [10.26, 5.73, 22.7], [0.74, 5.75, 22.74], [5.52, 3.57, 23.31], [8.66, 3.58, 23.32], [2.35, 3.59, 23.34], [11.84, 3.59, 23.35], [7.1, 1.41, 23.93], [3.94, 1.43, 23.97], [10.21, 1.44, 24.06], [0.76, 1.47, 24.16], [8.51, 2.47, 12.16]], "top_of_the_easiest_route_A": [[3.17, 1.64, 0.0], [10.77, 1.75, 0.14], [0.67, 1.76, 0.32], [5.54, 4.14, 1.03], [8.75, 4.18, 1.05], [2.37, 4.17, 1.06], [11.91, 4.21, 1.06], [7.13, 6.47, 1.43], [4.02, 6.43, 1.46], [10.3, 6.39, 1.52], [0.83, 6.36, 1.56], [5.5, 6.36, 24.9], [8.72, 6.39, 24.95], [2.32, 6.43, 25.01], [11.88, 6.47, 25.04], [7.11, 4.21, 25.4], [3.97, 4.17, 25.41], [10.26, 4.18, 25.42], [0.79, 4.14, 25.44], [5.67, 1.76, 26.15], [8.24, 1.75, 26.32], [5.55, 1.44, 2.31], [8.77, 1.41, 2.41], [2.38, 1.39, 2.5], [11.89, 1.37, 2.53], [7.15, 3.54, 3.11], [3.96, 3.54, 3.12], [10.32, 3.54, 3.14], [0.79, 3.52, 3.15], [5.56, 5.69, 3.74], [8.72, 5.68, 3.77], [2.39, 5.66, 3.79], [11.89, 5.66, 3.81], [7.13, 0.69, 4.49], [3.98, 0.68, 4.51], [10.29, 0.68, 4.53], [0.8, 0.68, 4.55], [5.55, 2.82, 5.23], [8.71, 2.82, 5.25], [2.38, 2.81, 5.27], [11.88, 2.82, 5.28], [7.12, 4.94, 5.92], [3.96, 4.93, 5.92], [10.28, 4.95, 5.93], [0.79, 4.94, 5.94], [5.54, -0.02, 6.64], [8.7, -0.03, 6.65], [2.38, 7.05, 6.66], [11.86, 7.06, 6.67], [7.11, 2.09, 7.39], [3.96, 2.08, 7.39], [10.28, 2.09, 7.38], [0.78, 2.08, 7.38], [5.53, 4.19, 8.06], [8.68, 4.22, 8.07], [2.38, 4.2, 8.05], [11.86, 4.22, 8.06], [7.1, 6.36, 8.77], [3.95, 6.34, 8.76], [10.27, 6.35, 8.8], [0.76, 6.36, 8.77], [5.52, 1.35, 9.61], [8.68, 1.36, 9.54], [2.36, 1.34, 9.56], [11.85, 1.36, 9.54], [7.05, 3.48, 10.22], [3.97, 3.44, 10.23], [10.27, 3.52, 10.13], [0.78, 3.5, 10.15], [5.5, 5.62, 10.79], [8.56, 5.65, 10.9], [2.37, 5.62, 10.78], [11.88, 5.62, 10.91], [7.06, 0.75, 11.92], [3.88, 0.52, 11.92], [10.26, 0.59, 11.8], [0.72, 0.66, 11.79], [4.84, 2.7, 13.28], [8.77, 2.93, 12.18], [2.35, 2.88, 12.26], [11.86, 2.96, 12.2], [6.36, 5.34, 13.24], [9.0, 5.38, 13.42], [1.6, 5.54, 13.27], [11.67, 5.4, 13.49], [7.26, 2.94, 14.23], [10.32, 2.92, 14.3], [0.71, 2.99, 14.28], [5.62, 0.64, 14.68], [8.76, 0.71, 14.75], [2.45, 0.84, 14.6], [11.94, 0.75, 14.77], [7.21, 5.7, 15.65], [3.99, 5.7, 15.28], [10.32, 5.73, 15.75], [0.8, 5.73, 15.69], [5.56, 3.58, 16.16], [8.76, 3.59, 16.35], [2.43, 3.61, 16.19], [11.89, 3.6, 16.37], [7.16, 1.44, 16.94], [3.99, 1.45, 16.81], [10.33, 1.45, 17.01], [0.83, 1.46, 16.95], [5.55, 6.41, 17.62], [8.74, 6.43, 17.73], [2.43, 6.44, 17.63], [11.92, 6.44, 17.75], [7.13, 4.28, 18.4], [3.98, 4.29, 18.3], [10.32, 4.28, 18.49], [0.84, 4.29, 18.42], [5.55, 2.16, 19.04], [8.73, 2.15, 19.12], [2.4, 2.16, 19.05], [11.91, 2.16, 19.13], [7.13, 7.12, 19.8], [3.97, 7.12, 19.76], [10.32, 0.04, 19.86], [0.82, 0.04, 19.84], [5.54, 4.99, 20.5], [8.72, 5.0, 20.56], [2.4, 5.0, 20.52], [11.9, 5.0, 20.58], [7.12, 2.87, 21.19], [3.96, 2.87, 21.17], [10.3, 2.86, 21.25], [0.8, 2.87, 21.24], [5.54, 0.72, 21.9], [8.72, 0.72, 21.95], [2.37, 0.73, 21.94], [11.9, 0.73, 21.99], [7.12, 5.7, 22.67], [3.96, 5.7, 22.67], [10.3, 5.71, 22.72], [0.8, 5.72, 22.74], [5.54, 3.55, 23.31], [8.68, 3.56, 23.33], [2.38, 3.57, 23.33], [11.87, 3.57, 23.36], [7.11, 1.4, 23.93], [3.96, 1.41, 23.96], [10.24, 1.43, 24.07], [0.79, 1.46, 24.16], [3.92, 4.92, 12.66]]}, "notes_on_the_results": {"doubts": ["For Si as an interstitial, or on a site beside an interstitial W atom, at the boundary: its highest hop along [001] moves 6 atoms at once, by 6.5 Å in all, in a cell only 7.1 Å wide, so its barrier may depend on that width."]}, "run_times": ["search for forms and paths on the learned potential PET-MAD, 29 runs (127 to 147 atoms): 2 to 1,466 s each on 8 vCPUs (AMD EPYC, AMD EPYC 9755, Intel Xeon).", "search for forms and paths on the learned potential PET-MAD, 4 runs (145 to 147 atoms): 2 to 10,106 s each on 16 vCPUs (AMD EPYC, AMD EPYC 9755, Intel Xeon).", "r²SCAN relaxations of forms, paths and saddles in the DFT code, 141 runs (127 to 147 atoms): 195 to 5,475 s each on 8 vCPUs (AMD EPYC, AMD EPYC 9755, Intel Xeon).", "r²SCAN single point, with a search for lower electronic states, in the DFT code, 26 runs (127 to 147 atoms): 30 to 62 s each on one H100.", "PBEsol stresses of the perfect crystal, for its lattice, in the DFT code (1 atoms): 4 s on 16 vCPUs (AMD EPYC).", "PBEsol single point, with a search for lower electronic states, in the DFT code, 15 runs (127 to 147 atoms): 13 to 37 s each on one H100.", "RPBE stresses of the perfect crystal, for its lattice, in the DFT code (1 atoms): 5 s on 16 vCPUs (AMD EPYC).", "RPBE single point, with a search for lower electronic states, in the DFT code, 15 runs (127 to 147 atoms): 16 to 29 s each on one H100.", "r²SCAN single point, with a search for lower electronic states, in the DFT code, 10 runs (128 to 146 atoms): 241 to 1,232 s each on 16 vCPUs (AMD EPYC, Intel Xeon, Intel Xeon 6975P-C).", "PBEsol single point, with a search for lower electronic states, in the DFT code, 2 runs (128 to 146 atoms): 88 to 849 s each on 16 vCPUs (AMD EPYC, Intel Xeon).", "RPBE single point, with a search for lower electronic states, in the DFT code, 2 runs (128 to 146 atoms): 81 to 449 s each on 16 vCPUs (AMD EPYC, Intel Xeon)."]}